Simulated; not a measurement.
{"reaction": "Rh(EtCp)(cod) + H → Rh(cyclo[C(CH2CH2)CHCHCHCH])(cod) + H2", "what": "Abstraction in the gas: H takes H from C.", "abbreviations": {"EtCp": "ethylcyclopentadienyl, C7H9", "cod": "1,5-cyclooctadiene, C8H12"}, "about": "One reaction of two uncharged molecules in the gas. The first is a precursor for atomic layer or chemical vapour deposition, a fragment of one or the product of its earlier exchanges, and the other a co-reactant, etchant, by-product or radical that it may meet. Such reactions run where doses overlap, and are only analogues of those on a surface. The reaction was listed by rule, so the same pair may react faster in another way, and its molecules may never have been made. Each is taken as a monomer, though some, such as BH3 and many of Al's, dimerise. Formulas show which atoms are joined, and no multiple bonds.", "method": {"program": "PySCF 2.15.1, in Gaussian basis sets with density fitting. Elements beyond Kr have scalar-relativistic core potentials, and lighter ones no relativity.", "search": "The learned potential OrbMol-v2 searched each molecule's shapes, conformers and spins. It sought the path from random guesses with the bonds half made, and by drawing the free molecules together, and followed each saddle down on both sides. Isomers of one complex are taken to interconvert freely.", "structures": "The lowest few forms of each molecule and the lowest path's saddles were relaxed in ωB97X-D3(BJ), in def2-TZVP with def2-SVP on C and H. So were that path's intermediates, and the reactants' complex and the deepest one where the potential binds them by over 34 kJ/mol, in one whole spin. That functional also gave the harmonic vibrations (by finite differences), the dipoles, the Mayer bond orders and the Hirshfeld charges, whose free atoms are spherical, spin-restricted Hartree–Fock ones.", "energies": "Single points on those structures in def2-TZVPD, with no counterpoise correction. ωB97M-V is the main method, and each molecule has the spin that is lowest in it. Open shells are unrestricted, and so is a singlet saddle, pair's complex or molecule with a partly filled d shell, where ωB97X-D3(BJ) finds that lower. Those states were tested for stability only in that functional, from which the others start. The d⁰ molecules of Cr, Ru and Os were tested too, unless a doubt says otherwise, but are taken as open shells only where all four functionals prefer that by 8 kJ/mol or more, since exact exchange favours it. Other singlet molecules are restricted and untested. r²SCAN has no exact exchange, and usually puts barriers too low. Spin–orbit coupling is left out, but for the levels of free O, OH and halogen atoms, which are from separate first-order PBE0 runs in our DFT code.", "thermal_terms": "Ideal gases at 1 bar, of rigid rotors with unscaled harmonic vibrations, each in one conformer. The entropy of modes under about 100 cm⁻¹ is damped by Grimme's formula. All the methods share these terms.", "rates": "Transition-state theory from the free reactants over each saddle, with Eckart's tunnelling. That is in series with their meeting, as hard spheres 5 Å across, and with the products' parting, by detailed balance with such a meeting (or for a single product, with its falling apart at kT/h). They're forward rates, in the limit of high pressure, with any complex in a steady state. An error of 10 kJ/mol changes one eightfold at 300 °C. The shared entropies' error can be tenfold too, and isn't in the spread."}, "known_errors": ["Against measurements on small molecules, ωB97M-V missed three of our five marks. Its reaction enthalpies are off by 7 kJ/mol on average (8%) in 27 cases with no transition metal, which passed, and by 20 (24%) in 14 with one, which missed. Its 16 rates of abstraction are off threefold on average, which passed. Its 12 other rates are off twentyfold, and their changes between like cases by 106%, which missed. The worst are its only two of transition metals: Ti(NMe2)4 with NH3 is ten million times too slow, for no known reason, and Fe(CO)4 with H2, which changes spin, 20,000 times too fast. Its 20 activation energies are off by 7 kJ/mol (42%), which missed. In that order CCSD(T), which lacks that Ti case, is off by 6%, 16%, elevenfold, eightfold and 21%. Four more cases have no calculated rate. Nearly all the rates are of silanes and germanes, and none is of Mo, W, Ru, Rh or Ir, nor of an exchange between centres, a silylation, an addition to an oxo or a transfer of O.", "In 47 random cases with a rate, most of them small, a separate search from other random starts gave one over ten times higher in 1 (2%), by 300,000 times, and over ten times lower in 2.", "DFT refines only the potential's lowest saddle for a stage, unless that fails. "], "molecules": {"Rh(EtCp)(cod)": {"spin": "singlet", "reacting_bonds": ["C–H 1.10 Å, order 0.97"], "charges_e": ["Rh +0.35", "C -0.12"], "dipole_D": 0.41, "symmetry_number": 1}, "H": {"spin": "doublet", "dipole_D": 0.0, "symmetry_number": 1}, "Rh(cyclo[C(CH2CH2)CHCHCHCH])(cod)": {"spin": "doublet", "charges_e": ["Rh +0.35"], "dipole_D": 0.31, "symmetry_number": 1}, "H2": {"spin": "singlet", "reacting_bonds": ["H–H 0.76 Å, order 1.00"], "dipole_D": 0.0, "symmetry_number": 2}}, "reaction_enthalpy_at_298_K_kJ_mol": {"ωB97M-V": -7.7, "PW6B95-D3(BJ)": -9.9, "PBE0-D3(BJ)": -6.3, "r²SCAN-D4": -26.2, "range": "19.9 kJ/mol, 159% of their mean size", "signs": "agree"}, "of_which_zero_point_kJ_mol": -13.7, "reaction_entropy_at_298_K_J_mol_K": 28.2, "ωB97M-V_reaction_free_energy_at_1_bar_kJ_mol": {"100 °C": -18.3, "200 °C": -21.5, "300 °C": -24.9, "400 °C": -28.4}, "paths": [{"whole_spin": "doublet", "tries": 224, "path": "The lowest found. A lower one may exist.", "stages": [{"saddle_between": "the reactants' complex and the products' complex, by descents on the potential, whose saddle is like this one", "imaginary_mode_cm-1": "1358i", "enthalpy_over_the_free_reactants_at_298_K_kJ_mol": {"ωB97M-V": 36.2, "PW6B95-D3(BJ)": 28.1, "PBE0-D3(BJ)": 24.1, "r²SCAN-D4": 7.5, "range": "28.7 kJ/mol, 120% of their mean size", "signs": "agree"}, "of_which_zero_point_kJ_mol": -6.7, "entropy_at_298_K_J_mol_K": -97.1, "parting": ["C–H 1.39 Å, order 0.44"], "forming": ["H–H 0.93 Å, order 0.55"], "charge_on_the_first_reactants_atoms_e": 0.04, "spin_on_them": 0.61, "structure_Å": "Rh 0.00 0.00 0.00; C -2.22 0.75 3.05; H -2.90 1.40 3.61; H -2.62 0.44 2.07; H -2.32 -0.42 3.80; C -0.77 1.18 3.06; H -0.41 1.23 4.10; H -0.70 2.21 2.66; C 0.14 0.29 2.25; C -0.02 -1.09 1.99; H -0.84 -1.72 2.33; C 1.09 -1.51 1.17; H 1.25 -2.53 0.80; C 1.98 -0.41 1.01; H 2.94 -0.42 0.48; C 1.36 0.71 1.62; H 1.76 1.73 1.65; C -0.10 -0.87 -1.91; H 0.67 -1.64 -1.99; C -1.26 -1.20 -1.16; H -1.29 -2.21 -0.73; C -2.62 -0.57 -1.36; H -3.25 -0.88 -0.50; H -3.12 -0.96 -2.26; C -2.55 0.97 -1.39; H -3.49 1.39 -1.00; H -2.46 1.34 -2.42; C -1.38 1.49 -0.56; H -1.66 2.06 0.33; C -0.10 1.77 -1.11; H 0.49 2.55 -0.61; C 0.28 1.55 -2.57; H 1.37 1.66 -2.64; H -0.15 2.34 -3.21; C -0.11 0.15 -3.06; H -1.10 0.16 -3.53; H 0.59 -0.18 -3.84; H -2.34 -1.18 4.33"}], "lowest_complexes_found": [{"what": "the reactants' complex", "enthalpy_over_the_free_reactants_at_298_K_kJ_mol": {"ωB97M-V": -89.9, "PW6B95-D3(BJ)": -82.6, "PBE0-D3(BJ)": -73.0, "r²SCAN-D4": -78.7, "range": "16.9 kJ/mol, 21% of their mean size", "signs": "agree"}, "entropy_at_298_K_J_mol_K": -83.4, "parting": ["C–H 1.10 Å, order 0.96"], "forming": ["H–H 2.76 Å, order 0.00"], "other_bonds_between_the_two": ["Rh–H 1.56 Å, order 0.84"], "charge_on_the_first_reactants_atoms_e": 0.09, "spin_on_them": 1.0}]}], "rates": {"°C": [100, 200, 300, 400], "log10_rate_constant_cm3_per_molecule_and_s": {"ωB97M-V": [-16.0, -15.0, -14.2, -13.7], "PW6B95-D3(BJ)": [-14.9, -14.1, -13.5, -13.1], "PBE0-D3(BJ)": [-14.3, -13.6, -13.1, -12.7], "r²SCAN-D4": [-12.1, -11.8, -11.6, -11.5], "range": [3.9, 3.2, 2.6, 2.2]}, "ωB97M-V_log10_chance_per_collision": [-7.3, -6.4, -5.7, -5.2], "ωB97M-V_limited_at_300_°C_by": "a saddle", "ωB97M-V_tunnelling_factor_at_the_highest_saddle": [3.7, 2.2, 1.7, 1.5]}, "run_times": ["search over shapes, conformers and spins, with the learned potential OrbMol-v2, 2 runs (36 to 37 atoms): 261 to 287 s each on 16 vCPUs (AMD EPYC).", "ωB97X-D3(BJ) relaxations and vibrations, and single points in four functionals, in PySCF, 2 runs (36 to 37 atoms): 8,662 to 12,007 s each on 16 vCPUs (Intel Xeon).", "ωB97X-D3(BJ) relaxations and vibrations, and single points in four functionals, in PySCF, 2 runs (1 to 2 atoms): 3 to 8 s each on 4 vCPUs (AMD EPYC).", "search over shapes, conformers and spins, with the learned potential OrbMol-v2 (2 atoms): 12 s on 4 vCPUs (Intel Xeon).", "search for a reaction's path, with the learned potential OrbMol-v2, 2 runs (38 atoms): 2,454 to 2,583 s each on 16 vCPUs (AMD EPYC).", "ωB97X-D3(BJ) saddle search and vibrations, and single points in four functionals, in PySCF (38 atoms): 10,237 s on 16 vCPUs (AMD EPYC).", "ωB97X-D3(BJ) relaxation of a complex, its vibrations, and single points in four functionals, in PySCF (38 atoms): 9,546 s on 16 vCPUs (AMD EPYC)."]}